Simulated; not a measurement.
{"formula": "KSrCuF6", "space_group": "P312", "property": "magnetic ground state among collinear orders", "method": {"name": "r²SCAN", "program": "dft", "known_error": "On insulators without a U in our tests, it told rightly whether a magnet has a net moment or is an antiferromagnet in 124 of 135, missed measured ordered moments by 0.4 μB on average, and gave an order to 9 of 22 that really have none. Its competing phases and elements may have used any of our builds. Put on one zero, their energies agreed within 0.13 meV per atom in nine of ten, but about one magnetic run in fifty ended in another state."}, "notes": ["The moments are spins alone, and a site's is that within a sphere whose radius is about 0.4 of its atom's shortest bond."], "caution": "Some of these results are doubtful; see the notes after them.", "structure": {"cell": {"a": 5.779, "c": 4.964}, "sites": [["K", "1a", 0, 0, 0], ["Sr", "1d", "1/3", "2/3", 0.5], ["Cu", "1e", "2/3", "1/3", 0], ["F", "6l", 0.4128, 0.0522, 0.777]], "relaxed_in": "r²SCAN", "starting_structure": "a guess, made by putting other elements into a known structure and scaling its cell"}, "values": {"magnetic_order": "antiferromagnetic", "kind_of_order_is_decided_in_this_method": true, "net_moment_μB_per_formula_unit": 0.0, "site_moments_μB": {"Cu": [1.23, -1.23], "F": [0.12, -0.12]}, "list_of_orders": [{"order": "the ground state's order (spins opposed in all of the Cu–Cu pairs at 4.96 Å and none at 5.78 Å)", "energy_meV_per_magnetic_atom": -1.5}, {"order": "spins opposed in none of the Cu–Cu pairs at 4.96 Å and 2/3 at 5.78 Å", "energy_meV_per_magnetic_atom": -0.9}, {"order": "spins opposed in all of the Cu–Cu pairs at 4.96 Å and 2/3 at 5.78 Å", "energy_meV_per_magnetic_atom": -0.4}, {"order": "parallel spins", "energy_meV_per_magnetic_atom": 0}]}, "ground_state": {"method": "r²SCAN", "program": "dft", "energy_above_hull_meV_per_atom": 86}, "notes_on_the_results": {"notes": ["By their coarse meshes of k-points, the list's energies can be several meV off.", "Spins are opposed in all of the Cu–Cu pairs at 4.96 Å and in none at 5.78 Å. The spins form alternating (001) layers, 5.0 Å apart.", "This is the lowest state found from nine collinear starts. The list's distances and energies, per Cu, are from rougher runs with fewer k-points, on the structure relaxed from parallel spins. With the full k-points, and relaxed only where that promised a gain, this state lies 1.5 meV per Cu below parallel spins. Relaxing this order promised next to no gain, so its structure is the one to which the parallel start relaxed. The list leaves out the state without moments, which lies at +1204.", "Without a U, the gap in r²SCAN of a compound with moments on an open d shell can be several times too narrow."]}}